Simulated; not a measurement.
{"material": "F-43m SiC(110) on P-42₁m BaTe₃(100)", "family": "junctions of semiconductors and insulators", "design": {"substrate": "BaTe3", "film": "SiC", "fit": 1}, "method": "One abrupt interface between two stoichiometric slabs in vacuum, at 0 K, with the film strained to the substrate. Indices are on the axes of each space group's standard setting. Each crystal was relaxed beforehand in r²SCAN+rVV10 in VASP. The learned potential PET-MAD ranked its faces and endings, and with D3 chose the arrangement, and but for magnetic metals and some other magnets set the film's thinning and inner displacements and each slab's far face, which DFT holds as they are. r²SCAN+rVV10 in our DFT code (PAW, 480 eV, dipole correction) relaxed up to 6 Å on each side of the interface, and the same atoms of each slab alone, for up to three pairs of endings. The values are those of the pair with the highest work of separation less the cost of its two cuts, which is the potential's less what the bare slabs gain in DFT. Band edges are those of the unstrained bulk crystals in HSE06, plus any spin–orbit shift from r²SCAN in VASP, lined up by the atoms' potentials in each slab's middle, and followed to the interface along any field there.", "check_against_measurements": {"summary": "The valence offsets were compared with published measurements on 103 pairs, whatever face was measured, and the conduction offsets on 40, many of them derived from measured gaps. They were 0.91 and 0.93 eV off (root mean square). Half of the valence offsets were within 0.38 eV, but 19 missed by over 1 eV, and the worst by 3.9 eV. Sorted afterwards, those with a face that is said to be made neutral by a partly filled plane, or with a warning of a field, did no better than predicting no change, and those with a gap of over 6 eV were about 1.2 eV off. The work and the dipole are unchecked. About a fifth of the library was added after this comparison: most of its magnets, ordered alloys and semimetals, every crystal of over 24 atoms, and those with Pr, Nd or a noble gas.", "properties": {"valence offset": {"bar": "missed, with a mean error in a change of 0.92 eV, against a bar of 0.35 and 1.76 for predicting no change", "least_change_taken_as_resolved": "0.95 eV"}, "conduction offset": {"bar": "missed, with a mean error in a change of 0.70 eV, against a bar of 0.35 and 1.42 for predicting no change", "least_change_taken_as_resolved": "0.95 eV"}}}, "known_limit": "Our DFT code often warns that a k-mesh, which is shifted off Γ, lacks the crystal's symmetry. For 107 bulk crystals with that warning, the HSE06 gaps were within 0.1 eV of VASP's. Its effect on the slabs is untested.", "warnings": ["Nothing tests how far the two crystals would react in time, or whether this interface could be grown. Other faces, endings or oxygen contents can give very different values."], "caution": "Some of these results are doubtful; see the notes after them.", "substrate": {"formula": "BaTe3", "space_group": "P-42_1m", "lattice_lengths_A": [7.971, 7.971, 4.426], "face": "(100)", "cells_in_the_ending": 1, "outer_planes_before_relaxing": "Te, BaTe at 1.6 Å", "on_the_relaxed_bare_face": "each element's outermost atom lies at a depth of 0.0 Å for Te and 2.0 Å for Ba", "hse06_gap_eV": 1.38, "r2scan_rvv10_gap_without_spin_orbit_coupling_eV": 1.07, "spin_orbit_coupling_included": true, "bare_ionisation_energy_eV": 5.69, "bare_electron_affinity_eV": 4.3}, "film": {"formula": "SiC", "space_group": "F-43m", "lattice_lengths_A": [4.35, 4.35, 4.35], "face": "(110)", "cells_in_the_ending": 1, "outer_planes_before_relaxing": "SiC, SiC at 1.5 Å", "on_the_relaxed_bare_face": "each element's outermost atom lies at a depth of 0.0 Å for C and 0.2 Å for Si", "note": "The lattice lengths are the unstrained crystal's, and the bare levels the strained film's.", "hse06_gap_eV": 2.22, "r2scan_rvv10_gap_without_spin_orbit_coupling_eV": 1.68, "spin_orbit_coupling_included": false, "bare_ionisation_energy_eV": 6.91, "bare_electron_affinity_eV": 4.68}, "fit": "5 cells of SiC(110) on 2 of BaTe₃(100), with [001] along [001], in 70.6 Å² and 168 atoms; the film is strained by +3.6% and +1.8% in the plane and −0.5% along its normal", "values": {"valence_offset_eV": -1.02, "conduction_offset_eV": -0.18, "work_of_separation_J_per_m2": 0.99, "shortest_distance_across_A": 2.22, "interface_dipole_eV": 0.2, "alignment": "staggered (type II), with the lower conduction edge in SiC and the higher valence edge in BaTe₃"}, "standard_errors": {}, "definitions": {"valence_offset_eV": "The film's valence edge less the substrate's.", "conduction_offset_eV": "The film's conduction edge less the substrate's.", "work_of_separation_J_per_m2": "The energy to part the interface into two relaxed slabs, with the film still strained.", "shortest_distance_across_A": "The shortest distance between an atom of the substrate and one of the film.", "interface_dipole_eV": "How far joining raises the film's levels against the substrate's, from where a common vacuum level puts them."}, "search": ["the learned potential PET-MAD, with D3's dispersion, relaxed 32 placings, and has a work of separation of 0.99 J/m² for this one", "BaTe₃ ends, before relaxing and in one cell of its face, in Te, BaTe at 1.6 Å", "SiC ends, before relaxing and in one cell of its face, in SiC, SiC at 1.5 Å"], "other_endings": [], "bonding": "shortest distance across 2.22 Å (C–Te, the film's atom first); contacts within 1.17 times their covalent radii and 0.7 Å of both atoms' shortest: C–Te 1.4 per nm² at 2.22 Å, Si–Te 5.7 per nm² at 2.60–2.85 Å, C–Ba 1.4 per nm² at 3.30 Å", "structure": {"cell_A": [[4.426, 0.0, 0.0], [0.0, 15.942, 0.0], [0.0, 0.0, 56.0]], "symbols": "Te Ba Te Te Te Ba Te Te Te Ba Te Te Te Ba Te Te Te Ba Te Te Te Ba Te Te Te Ba Te Te Te Ba Te Te Te Ba Te Te Te Ba Te Te Te Ba Te Te Te Ba Te Te Si C Si C Si C Si C Si C Si C Si C Si C Si C Si C Si C Si C Si C Si C Si C Si C Si C Si C Si C Si C Si C Si C Si C Si C Si C Si C Si C Si C Si C Si C Si C Si C Si C Si C Si C Si C Si C Si C Si C Si C Si C Si C Si C Si C Si C Si C Si C Si C Si C Si C Si C Si C Si C Si C Si C Si C Si C Si C Si C Si C", "substrate_atoms": 48, "positions_from_the_learned_potential_A": [[2.18, 1.98, 7.14], [0.0, 3.97, 9.14], [3.93, 0.34, 8.58], [2.25, 6.57, 10.2], [2.22, 2.36, 11.27], [0.0, 0.0, 12.82], [0.54, 3.99, 12.82], [2.2, 5.59, 14.42], [2.23, 1.6, 15.2], [0.0, 3.99, 16.8], [3.89, 0.0, 16.8], [2.23, 6.37, 18.4], [2.2, 2.38, 19.19], [0.0, 0.0, 20.79], [0.54, 3.99, 20.79], [2.2, 5.59, 22.39], [2.23, 1.6, 23.17], [0.0, 3.99, 24.77], [3.89, 0.0, 24.77], [2.17, 6.3, 26.26], [2.23, 2.47, 27.11], [0.05, 0.4, 28.67], [0.59, 4.11, 28.68], [2.34, 5.91, 30.15], [2.18, 9.95, 7.14], [0.0, 11.95, 9.14], [3.93, 8.31, 8.58], [2.25, 14.54, 10.2], [2.22, 10.33, 11.27], [0.0, 7.97, 12.82], [0.54, 11.96, 12.82], [2.2, 13.56, 14.42], [2.23, 9.57, 15.2], [0.0, 11.96, 16.8], [3.89, 7.97, 16.8], [2.23, 14.34, 18.4], [2.2, 10.36, 19.19], [0.0, 7.97, 20.79], [0.54, 11.96, 20.79], [2.2, 13.56, 22.39], [2.23, 9.57, 23.17], [0.0, 11.96, 24.77], [3.89, 7.97, 24.77], [2.33, 14.33, 26.54], [2.16, 10.55, 27.35], [4.33, 7.99, 28.28], [1.05, 10.54, 30.03], [2.69, 13.98, 30.5], [2.83, 4.05, 48.66], [2.04, 2.45, 48.86], [0.84, 2.45, 47.44], [4.21, 4.04, 47.42], [3.05, 4.04, 45.84], [1.96, 2.45, 45.87], [0.85, 2.45, 44.33], [4.18, 4.04, 44.33], [3.06, 4.05, 42.8], [1.96, 2.45, 42.8], [0.84, 2.45, 41.27], [4.18, 4.05, 41.27], [3.06, 4.05, 39.74], [1.96, 2.45, 39.74], [0.84, 2.45, 38.21], [4.18, 4.05, 38.21], [3.07, 4.05, 36.68], [1.98, 2.45, 36.68], [0.87, 2.45, 35.16], [4.19, 4.04, 35.15], [3.1, 4.06, 33.58], [2.05, 2.44, 33.57], [0.66, 2.46, 32.34], [4.3, 4.05, 32.19], [2.83, 7.23, 48.66], [2.04, 5.64, 48.86], [0.84, 5.64, 47.44], [4.21, 7.23, 47.42], [3.05, 7.23, 45.84], [1.96, 5.64, 45.87], [0.85, 5.64, 44.33], [4.18, 7.23, 44.33], [3.06, 7.23, 42.8], [1.96, 5.64, 42.8], [0.84, 5.64, 41.27], [4.18, 7.23, 41.27], [3.06, 7.23, 39.74], [1.96, 5.64, 39.74], [0.84, 5.64, 38.21], [4.18, 7.23, 38.21], [3.06, 7.23, 36.68], [1.97, 5.64, 36.69], [0.85, 5.64, 35.16], [4.17, 7.23, 35.15], [3.06, 7.23, 33.59], [2.0, 5.64, 33.63], [0.78, 5.65, 32.19], [4.2, 7.22, 32.12], [2.83, 10.42, 48.66], [2.04, 8.83, 48.86], [0.84, 8.83, 47.44], [4.21, 10.42, 47.42], [3.05, 10.42, 45.84], [1.96, 8.83, 45.87], [0.85, 8.83, 44.33], [4.18, 10.42, 44.33], [3.06, 10.42, 42.8], [1.96, 8.83, 42.8], [0.84, 8.83, 41.27], [4.18, 10.42, 41.27], [3.06, 10.42, 39.74], [1.96, 8.83, 39.74], [0.84, 8.83, 38.21], [4.18, 10.42, 38.21], [3.04, 10.42, 36.7], [1.96, 8.83, 36.68], [0.82, 8.82, 35.17], [4.14, 10.42, 35.17], [2.97, 10.42, 33.63], [1.95, 8.81, 33.61], [0.64, 8.84, 32.25], [4.19, 10.43, 32.32], [2.83, 13.61, 48.66], [2.04, 12.02, 48.86], [0.84, 12.01, 47.44], [4.21, 13.61, 47.42], [3.05, 13.61, 45.84], [1.96, 12.01, 45.87], [0.85, 12.01, 44.33], [4.18, 13.61, 44.33], [3.06, 13.61, 42.8], [1.96, 12.02, 42.8], [0.84, 12.02, 41.27], [4.18, 13.61, 41.27], [3.06, 13.61, 39.74], [1.96, 12.02, 39.74], [0.84, 12.02, 38.21], [4.18, 13.61, 38.21], [3.05, 13.61, 36.7], [1.96, 12.02, 36.68], [0.81, 12.01, 35.18], [4.18, 13.62, 35.17], [3.03, 13.62, 33.68], [1.94, 12.05, 33.61], [0.68, 11.98, 32.21], [4.15, 13.65, 32.16], [2.83, 0.86, 48.66], [2.04, 15.2, 48.86], [0.84, 15.2, 47.44], [4.21, 0.86, 47.42], [3.05, 0.86, 45.84], [1.96, 15.2, 45.87], [0.85, 15.2, 44.33], [4.18, 0.86, 44.33], [3.06, 0.86, 42.8], [1.96, 15.2, 42.8], [0.84, 15.2, 41.27], [4.18, 0.86, 41.27], [3.06, 0.86, 39.74], [1.96, 15.2, 39.74], [0.84, 15.2, 38.21], [4.18, 0.86, 38.21], [3.07, 0.86, 36.67], [1.97, 15.21, 36.69], [0.85, 15.22, 35.17], [4.19, 0.86, 35.13], [3.12, 0.84, 33.54], [2.0, 15.2, 33.64], [0.86, 15.18, 32.18], [4.33, 0.82, 32.04]], "relaxed_positions_A": [[2.18, 1.98, 7.14], [0.0, 3.97, 9.14], [3.93, 0.34, 8.58], [2.25, 6.57, 10.2], [2.22, 2.36, 11.27], [0.0, 0.0, 12.82], [0.54, 3.99, 12.82], [2.2, 5.59, 14.42], [2.23, 1.6, 15.2], [0.0, 3.99, 16.8], [3.89, 0.0, 16.8], [2.23, 6.37, 18.4], [2.2, 2.38, 19.19], [0.0, 0.0, 20.79], [0.54, 3.99, 20.79], [2.2, 5.59, 22.39], [2.23, 1.6, 23.17], [0.0, 3.99, 24.77], [3.89, 0.0, 24.77], [2.18, 6.32, 26.25], [2.18, 2.49, 27.1], [-0.0, 0.5, 28.75], [0.56, 4.19, 28.64], [2.36, 5.91, 30.13], [2.18, 9.95, 7.14], [0.0, 11.95, 9.14], [3.93, 8.31, 8.58], [2.25, 14.54, 10.2], [2.22, 10.33, 11.27], [0.0, 7.97, 12.82], [0.54, 11.96, 12.82], [2.2, 13.56, 14.42], [2.23, 9.57, 15.2], [0.0, 11.96, 16.8], [3.89, 7.97, 16.8], [2.23, 14.34, 18.4], [2.2, 10.36, 19.19], [0.0, 7.97, 20.79], [0.54, 11.96, 20.79], [2.2, 13.56, 22.39], [2.23, 9.57, 23.17], [0.0, 11.96, 24.77], [3.89, 7.97, 24.77], [2.31, 14.4, 26.53], [2.16, 10.59, 27.35], [4.33, 8.01, 28.27], [0.9, 10.6, 30.02], [2.74, 13.97, 30.5], [2.84, 4.05, 48.67], [2.05, 2.45, 48.87], [0.85, 2.45, 47.46], [4.22, 4.05, 47.43], [3.06, 4.05, 45.86], [1.96, 2.45, 45.88], [0.85, 2.45, 44.35], [4.19, 4.05, 44.35], [3.06, 4.05, 42.82], [1.97, 2.45, 42.82], [0.85, 2.45, 41.29], [4.18, 4.05, 41.29], [3.06, 4.05, 39.76], [1.97, 2.45, 39.76], [0.85, 2.45, 38.23], [4.18, 4.05, 38.23], [3.08, 4.05, 36.69], [1.98, 2.45, 36.69], [0.87, 2.46, 35.15], [4.19, 4.05, 35.16], [3.1, 4.06, 33.58], [2.06, 2.44, 33.58], [0.68, 2.46, 32.32], [4.3, 4.04, 32.18], [2.84, 7.24, 48.67], [2.05, 5.64, 48.87], [0.85, 5.64, 47.46], [4.22, 7.24, 47.43], [3.06, 7.23, 45.86], [1.96, 5.64, 45.88], [0.85, 5.64, 44.35], [4.19, 7.24, 44.35], [3.06, 7.24, 42.82], [1.97, 5.64, 42.82], [0.85, 5.64, 41.29], [4.18, 7.24, 41.29], [3.06, 7.24, 39.76], [1.97, 5.64, 39.76], [0.85, 5.64, 38.23], [4.18, 7.24, 38.23], [3.06, 7.23, 36.69], [1.97, 5.64, 36.7], [0.86, 5.64, 35.16], [4.17, 7.23, 35.16], [3.06, 7.23, 33.59], [2.0, 5.65, 33.64], [0.79, 5.64, 32.19], [4.2, 7.22, 32.11], [2.84, 10.43, 48.67], [2.05, 8.83, 48.87], [0.85, 8.83, 47.46], [4.22, 10.42, 47.43], [3.06, 10.42, 45.86], [1.96, 8.83, 45.88], [0.85, 8.83, 44.35], [4.19, 10.42, 44.35], [3.06, 10.42, 42.82], [1.97, 8.83, 42.82], [0.85, 8.83, 41.29], [4.18, 10.42, 41.29], [3.06, 10.42, 39.76], [1.97, 8.83, 39.76], [0.85, 8.83, 38.23], [4.18, 10.42, 38.23], [3.05, 10.42, 36.7], [1.96, 8.83, 36.69], [0.82, 8.82, 35.16], [4.14, 10.43, 35.17], [2.97, 10.42, 33.63], [1.95, 8.81, 33.61], [0.65, 8.84, 32.25], [4.18, 10.42, 32.3], [2.84, 13.61, 48.67], [2.05, 12.02, 48.87], [0.85, 12.02, 47.46], [4.22, 13.61, 47.43], [3.06, 13.61, 45.86], [1.96, 12.02, 45.88], [0.85, 12.02, 44.35], [4.19, 13.61, 44.35], [3.06, 13.61, 42.82], [1.97, 12.02, 42.82], [0.85, 12.02, 41.29], [4.18, 13.61, 41.29], [3.06, 13.61, 39.76], [1.97, 12.02, 39.76], [0.85, 12.02, 38.23], [4.18, 13.61, 38.23], [3.06, 13.62, 36.7], [1.96, 12.02, 36.69], [0.82, 12.01, 35.18], [4.19, 13.62, 35.18], [3.04, 13.61, 33.68], [1.94, 12.05, 33.63], [0.7, 11.97, 32.22], [4.16, 13.65, 32.16], [2.84, 0.86, 48.67], [2.05, 15.21, 48.87], [0.85, 15.21, 47.46], [4.22, 0.86, 47.43], [3.06, 0.86, 45.86], [1.96, 15.21, 45.88], [0.85, 15.21, 44.35], [4.19, 0.86, 44.35], [3.06, 0.86, 42.82], [1.97, 15.21, 42.82], [0.85, 15.21, 41.29], [4.18, 0.86, 41.29], [3.06, 0.86, 39.76], [1.97, 15.21, 39.76], [0.85, 15.21, 38.23], [4.18, 0.86, 38.23], [3.07, 0.86, 36.68], [1.98, 15.21, 36.7], [0.86, 15.22, 35.18], [4.2, 0.86, 35.14], [3.13, 0.84, 33.54], [2.02, 15.2, 33.65], [0.86, 15.19, 32.19], [4.34, 0.83, 32.04]], "largest_force_eV_per_A": 0.037}, "notes_on_the_results": {"warnings": ["Alone, the slab of SiC has states deep in its gap, as a face that isn't fully reconstructed does. Its bare levels, the dipole and the work may therefore be far from a real surface's, and so may the line-up where the crystals hardly bond.", "The joined cell has rearranged, moving an atom of Te in BaTe₃ by 1.9 Å, and another search could end elsewhere.", "The crystals have begun to react or mix, and the values include that. These atoms have lost at least half of their shortest bonds to their own crystal, and are bonded to the other: 1 Te of BaTe₃ (from Te to Si) and 1 Te of BaTe₃ (from Te to C)."]}, "run_times": ["structure search with the learned potential PET-MAD and D3 (168 atoms): 479 s on 16 vCPUs (AMD EPYC).", "r²SCAN+rVV10 potentials and edges of a bulk crystal in our DFT code, 2 runs (2 to 8 atoms): 6 s each on 16 vCPUs (AMD EPYC, Intel Xeon).", "HSE06 band edges of a bulk crystal in our DFT code, 2 runs (2 to 8 atoms): 8 to 32 s each on 16 vCPUs (Intel Xeon).", "r²SCAN+rVV10 relaxation of a slab in our DFT code, 3 runs (48 to 168 atoms): 63 to 681 s each on 16 vCPUs (AMD EPYC, Intel Xeon).", "r²SCAN+rVV10 single point of a slab in our DFT code, 3 runs (48 to 168 atoms): 59 to 391 s each on 16 vCPUs (Intel Xeon)."]}